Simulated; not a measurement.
{"material": "P6₃/mmc BN(0001) on F-43m InP(110)", "family": "junctions of semiconductors and insulators", "design": {"substrate": "InP", "film": "BN", "fit": 1}, "method": "One abrupt interface between two stoichiometric slabs in vacuum, at 0 K, with the film strained to the substrate. Indices are on the axes of each space group's standard setting. Each crystal was relaxed beforehand in r²SCAN+rVV10 in VASP. The learned potential PET-MAD ranked its faces and endings, and with D3 chose the arrangement, and but for magnetic metals and some other magnets set the film's thinning and inner displacements and each slab's far face, which DFT holds as they are. r²SCAN+rVV10 in our DFT code (PAW, 480 eV, dipole correction) relaxed up to 6 Å on each side of the interface, and the same atoms of each slab alone, for up to three pairs of endings. The values are those of the pair with the highest work of separation less the cost of its two cuts, which is the potential's less what the bare slabs gain in DFT. Band edges are those of the unstrained bulk crystals in HSE06, plus any spin–orbit shift from r²SCAN in VASP, lined up by the atoms' potentials in each slab's middle, and followed to the interface along any field there.", "check_against_measurements": {"summary": "The valence offsets were compared with published measurements on 103 pairs, whatever face was measured, and the conduction offsets on 40, many of them derived from measured gaps. They were 0.91 and 0.93 eV off (root mean square). Half of the valence offsets were within 0.38 eV, but 19 missed by over 1 eV, and the worst by 3.9 eV. Sorted afterwards, those with a face that is said to be made neutral by a partly filled plane, or with a warning of a field, did no better than predicting no change, and those with a gap of over 6 eV were about 1.2 eV off. The work and the dipole are unchecked. About a fifth of the library was added after this comparison: most of its magnets, ordered alloys and semimetals, every crystal of over 24 atoms, and those with Pr, Nd or a noble gas.", "properties": {"valence offset": {"bar": "missed, with a mean error in a change of 0.92 eV, against a bar of 0.35 and 1.76 for predicting no change", "least_change_taken_as_resolved": "0.95 eV"}, "conduction offset": {"bar": "missed, with a mean error in a change of 0.70 eV, against a bar of 0.35 and 1.42 for predicting no change", "least_change_taken_as_resolved": "0.95 eV"}}}, "known_limit": "Our DFT code often warns that a k-mesh, which is shifted off Γ, lacks the crystal's symmetry. For 107 bulk crystals with that warning, the HSE06 gaps were within 0.1 eV of VASP's. Its effect on the slabs is untested.", "warnings": ["Nothing tests how far the two crystals would react in time, or whether this interface could be grown. Other faces, endings or oxygen contents can give very different values."], "substrate": {"formula": "InP", "space_group": "F-43m", "lattice_lengths_A": [5.886, 5.886, 5.886], "face": "(110)", "cells_in_the_ending": 1, "outer_planes_before_relaxing": "InP, InP at 2.1 Å", "on_the_relaxed_bare_face": "each element's outermost atom lies at a depth of 0.0 Å for P and 0.7 Å for In", "hse06_gap_eV": 1.38, "r2scan_rvv10_gap_without_spin_orbit_coupling_eV": 1.06, "spin_orbit_coupling_included": true, "bare_ionisation_energy_eV": 5.62, "bare_electron_affinity_eV": 4.24}, "film": {"formula": "BN", "space_group": "P6_3/mmc", "lattice_lengths_A": [2.502, 2.502, 6.471], "face": "(0001)", "cells_in_the_ending": 1, "outer_planes_before_relaxing": "BN, BN at 3.2 Å", "on_the_relaxed_bare_face": "each element's outermost atom lies at a depth of 0.0 Å for B and 0.0 Å for N", "note": "The lattice lengths are the unstrained crystal's, and the bare levels the strained film's.", "hse06_gap_eV": 5.52, "r2scan_rvv10_gap_without_spin_orbit_coupling_eV": 4.72, "spin_orbit_coupling_included": false, "bare_ionisation_energy_eV": 6.39, "bare_electron_affinity_eV": 0.87}, "fit": "14 cells of BN(0001) on 3 of InP(110), with [1-100] along [1-10], in 73.5 Å² and 234 atoms; the film is strained by +0.8% and −4.0% in the plane and −0.6% along its normal", "values": {"valence_offset_eV": -1.07, "conduction_offset_eV": 3.06, "work_of_separation_J_per_m2": 0.26, "shortest_distance_across_A": 3.35, "interface_dipole_eV": -0.3, "alignment": "straddling (type I), with the lower conduction edge in InP and the higher valence edge in InP"}, "standard_errors": {}, "definitions": {"valence_offset_eV": "The film's valence edge less the substrate's.", "conduction_offset_eV": "The film's conduction edge less the substrate's.", "work_of_separation_J_per_m2": "The energy to part the interface into two relaxed slabs, with the film still strained.", "shortest_distance_across_A": "The shortest distance between an atom of the substrate and one of the film.", "interface_dipole_eV": "How far joining raises the film's levels against the substrate's, from where a common vacuum level puts them."}, "search": ["the learned potential PET-MAD, with D3's dispersion, relaxed 32 placings, and has a work of separation of 0.24 J/m² for this one", "InP ends, before relaxing and in one cell of its face, in InP, InP at 2.1 Å", "BN ends, before relaxing and in one cell of its face, in BN, BN at 3.2 Å"], "other_endings": [], "bonding": "shortest distance across 3.35 Å (N–P, the film's atom first); contacts within 1.17 times their covalent radii and 0.7 Å of both atoms' shortest: none", "structure": {"cell_A": [[4.162, 0.0, 0.0], [0.0, 17.658, 0.0], [0.0, 0.0, 56.0]], "symbols": "In P In P In P In P In P In P In P In P In P In P In P In P In P In P In P In P In P In P In P In P In P In P In P In P In P In P In P In P In P In P In P In P In P B N B N B N B N B N B N B N B N B N B N B N B N B N B N B N B N B N B N B N B N B N B N B N B N B N B N B N B N B N B N B N B N B N B N B N B N B N B N B N B N B N B N B N B N B N B N B N B N B N B N B N B N B N B N B N B N B N B N B N B N B N B N B N B N B N B N B N B N B N B N B N B N B N B N B N B N B N B N B N B N B N B N B N B N", "substrate_atoms": 66, "positions_from_the_learned_potential_A": [[4.16, 17.24, 8.2], [2.08, 4.23, 7.54], [2.08, 2.93, 9.76], [0.0, 1.47, 9.86], [0.0, 17.64, 11.95], [2.08, 4.38, 11.89], [2.08, 2.94, 14.0], [0.0, 1.47, 14.0], [0.0, 0.0, 16.08], [2.08, 4.41, 16.08], [2.08, 2.94, 18.16], [0.0, 1.47, 18.16], [0.0, 0.0, 20.24], [2.08, 4.41, 20.24], [2.08, 2.94, 22.32], [0.0, 1.47, 22.32], [4.16, 17.64, 24.37], [2.08, 4.39, 24.42], [2.07, 2.96, 26.56], [4.15, 1.48, 26.46], [4.15, 17.28, 28.14], [2.06, 4.27, 28.75], [4.16, 5.47, 8.2], [2.08, 10.12, 7.54], [2.08, 8.82, 9.76], [0.0, 7.35, 9.86], [0.0, 5.87, 11.95], [2.08, 10.27, 11.89], [2.08, 8.83, 14.0], [0.0, 7.36, 14.0], [0.0, 5.89, 16.08], [2.08, 10.3, 16.08], [2.08, 8.83, 18.16], [0.0, 7.36, 18.16], [0.0, 5.89, 20.24], [2.08, 10.3, 20.24], [2.08, 8.83, 22.32], [0.0, 7.36, 22.32], [4.16, 5.87, 24.37], [2.08, 10.28, 24.43], [2.07, 8.83, 26.55], [4.15, 7.36, 26.47], [4.13, 5.5, 28.15], [2.07, 10.13, 28.76], [4.16, 11.35, 8.2], [2.08, 16.01, 7.54], [2.08, 14.7, 9.76], [0.0, 13.24, 9.86], [0.0, 11.75, 11.95], [2.08, 16.15, 11.89], [2.08, 14.72, 14.0], [0.0, 13.24, 14.0], [0.0, 11.77, 16.08], [2.08, 16.19, 16.08], [2.08, 14.72, 18.16], [0.0, 13.24, 18.16], [0.0, 11.77, 20.24], [2.08, 16.19, 20.24], [2.08, 14.72, 22.32], [0.0, 13.24, 22.32], [4.16, 11.76, 24.38], [2.08, 16.16, 24.43], [2.07, 14.72, 26.57], [4.16, 13.24, 26.48], [4.15, 11.37, 28.15], [2.07, 16.05, 28.76], [3.8, 16.6, 48.46], [3.12, 0.2, 48.46], [3.06, 0.18, 45.15], [3.74, 16.58, 45.15], [3.77, 16.6, 41.84], [3.09, 0.2, 41.84], [3.09, 0.2, 38.63], [3.77, 16.6, 38.63], [3.82, 16.6, 35.33], [3.14, 0.21, 35.33], [3.12, 0.2, 32.02], [3.8, 16.6, 32.04], [3.8, 1.46, 48.46], [3.12, 2.72, 48.46], [3.06, 2.71, 45.15], [3.74, 1.45, 45.15], [3.77, 1.46, 41.84], [3.09, 2.72, 41.84], [3.09, 2.73, 38.63], [3.77, 1.46, 38.63], [3.82, 1.47, 35.32], [3.14, 2.73, 35.32], [3.12, 2.72, 32.01], [3.8, 1.46, 31.99], [1.72, 0.2, 48.46], [1.04, 1.46, 48.46], [0.98, 1.45, 45.15], [1.66, 0.18, 45.15], [1.69, 0.2, 41.84], [1.01, 1.46, 41.84], [1.01, 1.47, 38.63], [1.68, 0.2, 38.63], [1.74, 0.21, 35.32], [1.06, 1.47, 35.32], [1.04, 1.46, 32.03], [1.72, 0.2, 32.05], [3.8, 3.98, 48.46], [3.12, 5.24, 48.46], [3.06, 5.23, 45.15], [3.74, 3.97, 45.15], [3.77, 3.98, 41.84], [3.09, 5.24, 41.84], [3.09, 5.25, 38.63], [3.77, 3.99, 38.63], [3.82, 3.99, 35.31], [3.14, 5.25, 35.31], [3.12, 5.24, 32.01], [3.79, 3.98, 32.02], [1.72, 2.72, 48.46], [1.04, 3.98, 48.46], [0.98, 3.97, 45.15], [1.66, 2.71, 45.15], [1.69, 2.72, 41.84], [1.01, 3.98, 41.84], [1.01, 3.99, 38.63], [1.68, 2.73, 38.63], [1.74, 2.73, 35.32], [1.06, 3.99, 35.31], [1.04, 3.98, 32.04], [1.71, 2.72, 32.06], [3.8, 6.51, 48.46], [3.12, 7.77, 48.46], [3.06, 7.75, 45.15], [3.74, 6.49, 45.15], [3.77, 6.51, 41.84], [3.09, 7.77, 41.84], [3.09, 7.77, 38.63], [3.77, 6.51, 38.63], [3.82, 6.51, 35.31], [3.14, 7.77, 35.32], [3.12, 7.77, 31.98], [3.79, 6.51, 31.95], [1.72, 5.24, 48.46], [1.04, 6.51, 48.46], [0.98, 6.49, 45.15], [1.66, 5.23, 45.15], [1.69, 5.24, 41.84], [1.01, 6.51, 41.84], [1.01, 6.51, 38.63], [1.68, 5.25, 38.63], [1.74, 5.25, 35.31], [1.06, 6.51, 35.31], [1.04, 6.5, 31.99], [1.71, 5.24, 32.05], [3.8, 9.03, 48.46], [3.12, 10.29, 48.46], [3.06, 10.27, 45.15], [3.74, 9.01, 45.15], [3.77, 9.03, 41.84], [3.09, 10.29, 41.84], [3.09, 10.29, 38.63], [3.77, 9.03, 38.63], [3.82, 9.04, 35.32], [3.14, 10.3, 35.33], [3.12, 10.29, 32.04], [3.8, 9.03, 32.0], [1.72, 7.77, 48.46], [1.04, 9.03, 48.46], [0.98, 9.01, 45.15], [1.66, 7.75, 45.15], [1.69, 7.77, 41.84], [1.01, 9.03, 41.84], [1.01, 9.03, 38.63], [1.68, 7.77, 38.63], [1.74, 7.78, 35.31], [1.06, 9.04, 35.32], [1.04, 9.03, 32.03], [1.71, 7.77, 32.0], [3.8, 11.55, 48.46], [3.12, 12.81, 48.46], [3.06, 12.8, 45.15], [3.74, 11.54, 45.15], [3.77, 11.55, 41.84], [3.09, 12.81, 41.84], [3.09, 12.82, 38.63], [3.77, 11.56, 38.63], [3.82, 11.56, 35.33], [3.14, 12.82, 35.33], [3.12, 12.82, 32.03], [3.79, 11.55, 32.01], [1.72, 10.29, 48.46], [1.04, 11.55, 48.46], [0.98, 11.54, 45.15], [1.66, 10.27, 45.15], [1.69, 10.29, 41.84], [1.01, 11.55, 41.84], [1.01, 11.56, 38.63], [1.68, 10.29, 38.63], [1.74, 10.3, 35.32], [1.06, 11.56, 35.33], [1.04, 11.55, 32.05], [1.71, 10.29, 32.1], [3.8, 14.07, 48.46], [3.12, 15.33, 48.46], [3.06, 15.32, 45.15], [3.74, 14.06, 45.15], [3.77, 14.07, 41.84], [3.09, 15.33, 41.84], [3.09, 15.34, 38.63], [3.77, 14.08, 38.63], [3.82, 14.08, 35.33], [3.14, 15.34, 35.33], [3.12, 15.34, 32.06], [3.8, 14.08, 32.04], [1.72, 12.81, 48.46], [1.04, 14.07, 48.46], [0.98, 14.06, 45.15], [1.66, 12.8, 45.15], [1.69, 12.81, 41.84], [1.01, 14.07, 41.84], [1.01, 14.08, 38.63], [1.68, 12.82, 38.63], [1.74, 12.82, 35.33], [1.06, 14.08, 35.33], [1.04, 14.08, 32.06], [1.71, 12.81, 32.04], [1.72, 15.33, 48.46], [1.04, 16.6, 48.46], [0.98, 16.58, 45.15], [1.66, 15.32, 45.15], [1.69, 15.34, 41.84], [1.01, 16.6, 41.84], [1.01, 16.6, 38.63], [1.68, 15.34, 38.63], [1.74, 15.34, 35.33], [1.06, 16.6, 35.33], [1.04, 16.59, 32.07], [1.72, 15.33, 32.12]], "relaxed_positions_A": [[4.16, 17.24, 8.2], [2.08, 4.23, 7.54], [2.08, 2.93, 9.76], [0.0, 1.47, 9.86], [0.0, 17.64, 11.95], [2.08, 4.38, 11.89], [2.08, 2.94, 14.0], [0.0, 1.47, 14.0], [0.0, 0.0, 16.08], [2.08, 4.41, 16.08], [2.08, 2.94, 18.16], [0.0, 1.47, 18.16], [0.0, 0.0, 20.24], [2.08, 4.41, 20.24], [2.08, 2.94, 22.32], [0.0, 1.47, 22.32], [4.16, 17.64, 24.38], [2.08, 4.38, 24.43], [2.07, 2.96, 26.57], [4.15, 1.49, 26.47], [4.15, 17.27, 28.15], [2.05, 4.24, 28.78], [4.16, 5.47, 8.2], [2.08, 10.12, 7.54], [2.08, 8.82, 9.76], [0.0, 7.35, 9.86], [0.0, 5.87, 11.95], [2.08, 10.27, 11.89], [2.08, 8.83, 14.0], [0.0, 7.36, 14.0], [0.0, 5.89, 16.08], [2.08, 10.3, 16.08], [2.08, 8.83, 18.16], [0.0, 7.36, 18.16], [0.0, 5.89, 20.24], [2.08, 10.3, 20.24], [2.08, 8.83, 22.32], [0.0, 7.36, 22.32], [4.16, 5.87, 24.38], [2.07, 10.27, 24.42], [2.07, 8.83, 26.56], [4.15, 7.36, 26.47], [4.13, 5.5, 28.17], [2.06, 10.1, 28.78], [4.16, 11.35, 8.2], [2.08, 16.01, 7.54], [2.08, 14.7, 9.76], [0.0, 13.24, 9.86], [0.0, 11.75, 11.95], [2.08, 16.15, 11.89], [2.08, 14.72, 14.0], [0.0, 13.24, 14.0], [0.0, 11.77, 16.08], [2.08, 16.19, 16.08], [2.08, 14.72, 18.16], [0.0, 13.24, 18.16], [0.0, 11.77, 20.24], [2.08, 16.19, 20.24], [2.08, 14.72, 22.32], [0.0, 13.24, 22.32], [4.15, 11.76, 24.39], [2.07, 16.15, 24.43], [2.07, 14.72, 26.57], [4.15, 13.24, 26.49], [4.14, 11.36, 28.16], [2.07, 16.02, 28.77], [3.76, 16.6, 48.4], [3.08, 0.2, 48.4], [3.03, 0.18, 45.1], [3.7, 16.58, 45.1], [3.73, 16.6, 41.79], [3.06, 0.2, 41.79], [3.05, 0.2, 38.57], [3.73, 16.6, 38.57], [3.83, 16.6, 35.33], [3.15, 0.2, 35.32], [3.12, 0.2, 32.03], [3.79, 16.6, 32.04], [3.76, 1.46, 48.4], [3.08, 2.72, 48.4], [3.03, 2.71, 45.1], [3.7, 1.45, 45.1], [3.73, 1.46, 41.79], [3.06, 2.72, 41.79], [3.05, 2.73, 38.57], [3.73, 1.47, 38.57], [3.82, 1.46, 35.32], [3.15, 2.72, 35.31], [3.12, 2.72, 32.02], [3.79, 1.46, 31.99], [1.68, 0.2, 48.4], [1.0, 1.46, 48.4], [0.95, 1.45, 45.1], [1.62, 0.18, 45.1], [1.65, 0.2, 41.79], [0.98, 1.46, 41.79], [0.97, 1.47, 38.57], [1.65, 0.2, 38.57], [1.74, 0.2, 35.32], [1.07, 1.46, 35.32], [1.04, 1.46, 32.03], [1.71, 0.2, 32.05], [3.76, 3.98, 48.4], [3.08, 5.24, 48.4], [3.03, 5.23, 45.1], [3.7, 3.97, 45.1], [3.73, 3.98, 41.79], [3.06, 5.24, 41.79], [3.05, 5.25, 38.57], [3.73, 3.99, 38.57], [3.82, 3.98, 35.31], [3.15, 5.24, 35.31], [3.12, 5.24, 32.01], [3.79, 3.98, 32.02], [1.68, 2.72, 48.4], [1.0, 3.98, 48.4], [0.95, 3.97, 45.1], [1.62, 2.71, 45.1], [1.65, 2.72, 41.79], [0.98, 3.98, 41.79], [0.97, 3.99, 38.57], [1.65, 2.73, 38.57], [1.74, 2.72, 35.31], [1.07, 3.98, 35.31], [1.04, 3.98, 32.04], [1.71, 2.72, 32.06], [3.76, 6.51, 48.4], [3.08, 7.77, 48.4], [3.03, 7.75, 45.1], [3.7, 6.49, 45.1], [3.73, 6.51, 41.79], [3.06, 7.77, 41.79], [3.05, 7.77, 38.57], [3.73, 6.51, 38.57], [3.83, 6.51, 35.31], [3.15, 7.77, 35.31], [3.12, 7.77, 31.99], [3.79, 6.51, 31.95], [1.68, 5.24, 48.4], [1.0, 6.51, 48.4], [0.95, 6.49, 45.1], [1.62, 5.23, 45.1], [1.65, 5.25, 41.79], [0.98, 6.51, 41.79], [0.97, 6.51, 38.57], [1.65, 5.25, 38.57], [1.74, 5.24, 35.31], [1.07, 6.51, 35.31], [1.04, 6.51, 32.01], [1.71, 5.25, 32.05], [3.76, 9.03, 48.4], [3.08, 10.29, 48.4], [3.03, 10.27, 45.1], [3.7, 9.01, 45.1], [3.73, 9.03, 41.79], [3.06, 10.29, 41.79], [3.05, 10.29, 38.57], [3.73, 9.03, 38.57], [3.83, 9.03, 35.31], [3.15, 10.29, 35.32], [3.12, 10.29, 32.04], [3.8, 9.03, 32.01], [1.68, 7.77, 48.4], [1.0, 9.03, 48.4], [0.95, 9.01, 45.1], [1.62, 7.75, 45.1], [1.65, 7.77, 41.79], [0.98, 9.03, 41.79], [0.97, 9.03, 38.57], [1.65, 7.77, 38.57], [1.74, 7.77, 35.31], [1.07, 9.03, 35.32], [1.04, 9.03, 32.03], [1.71, 7.77, 32.01], [3.76, 11.55, 48.4], [3.08, 12.81, 48.4], [3.03, 12.8, 45.1], [3.7, 11.54, 45.1], [3.73, 11.55, 41.79], [3.06, 12.81, 41.79], [3.05, 12.82, 38.57], [3.73, 11.56, 38.57], [3.83, 11.55, 35.32], [3.15, 12.81, 35.32], [3.12, 12.82, 32.03], [3.79, 11.55, 32.0], [1.68, 10.29, 48.4], [1.0, 11.55, 48.4], [0.95, 11.54, 45.1], [1.62, 10.27, 45.1], [1.65, 10.29, 41.79], [0.98, 11.55, 41.79], [0.97, 11.56, 38.57], [1.65, 10.29, 38.57], [1.75, 10.29, 35.32], [1.07, 11.55, 35.32], [1.04, 11.55, 32.05], [1.71, 10.29, 32.1], [3.76, 14.07, 48.4], [3.08, 15.33, 48.4], [3.03, 15.32, 45.1], [3.7, 14.06, 45.1], [3.73, 14.07, 41.79], [3.06, 15.34, 41.79], [3.05, 15.34, 38.57], [3.73, 14.08, 38.57], [3.83, 14.07, 35.33], [3.15, 15.33, 35.33], [3.11, 15.33, 32.07], [3.79, 14.08, 32.03], [1.68, 12.81, 48.4], [1.0, 14.07, 48.4], [0.95, 14.06, 45.1], [1.62, 12.8, 45.1], [1.65, 12.81, 41.79], [0.98, 14.07, 41.79], [0.97, 14.08, 38.57], [1.65, 12.82, 38.57], [1.75, 12.81, 35.33], [1.07, 14.07, 35.33], [1.04, 14.08, 32.06], [1.71, 12.81, 32.04], [1.68, 15.33, 48.4], [1.0, 16.6, 48.4], [0.95, 16.58, 45.1], [1.62, 15.32, 45.1], [1.65, 15.34, 41.79], [0.98, 16.6, 41.79], [0.97, 16.6, 38.57], [1.65, 15.34, 38.57], [1.75, 15.33, 35.33], [1.07, 16.6, 35.33], [1.03, 16.59, 32.07], [1.71, 15.34, 32.12]], "largest_force_eV_per_A": 0.079}, "run_times": ["structure search with the learned potential PET-MAD and D3 (234 atoms): 989 s on 16 vCPUs (AMD EPYC).", "r²SCAN+rVV10 potentials and edges of a bulk crystal in our DFT code, 2 runs (2 to 4 atoms): 3 to 13 s each on 16 vCPUs (AMD EPYC, Intel Xeon).", "HSE06 band edges of a bulk crystal in our DFT code, 2 runs (2 to 4 atoms): 4 to 19 s each on 16 vCPUs (AMD EPYC, Intel Xeon).", "r²SCAN+rVV10 relaxation of a slab in our DFT code, 3 runs (66 to 234 atoms): 60 to 302 s each on 16 vCPUs (AMD EPYC).", "r²SCAN+rVV10 single point of a slab in our DFT code, 3 runs (66 to 234 atoms): 41 to 246 s each on 16 vCPUs (AMD EPYC, Intel Xeon)."]}